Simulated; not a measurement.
{"series": "Reactions of IrCl(CO)3 in the gas: abstraction at Ir–Cl", "what_changes": "the other molecule", "about": "These values are gathered from the members' own records, and the series may have further members that aren't given here. A pair of members is compared in the methods that have both. The methods disagree on it if two put it in opposite orders, each by more than any stated margin, and it's otherwise too close to tell if one is within that margin. Signs are counted likewise. A percentage is null where the mean size is within the margin. Agreement between methods doesn't show that they're right.", "quantities": [{"quantity": "the reaction's enthalpy at 298 K, in kJ/mol", "methods_and_checks": ["Single points in def2-TZVPD in PySCF, on ωB97X-D3(BJ) structures (or in a few cases ωB97X-V's) that the learned potential OrbMol-v2 proposed, with harmonic thermal terms. Each is one reaction of free molecules in the gas, which was listed by rule, and the pair may react faster in another way. Against measurements on small molecules, ωB97M-V missed three of our five marks. Its reaction enthalpies are off by 7 kJ/mol on average (8%) in 27 cases with no transition metal, which passed, and by 20 (24%) in 14 with one, which missed. Its 16 rates of abstraction are off threefold on average, which passed. Its 12 other rates are off twentyfold, and their changes between like cases by 106%, which missed. The worst are its only two of transition metals: Ti(NMe2)4 with NH3 is ten million times too slow, for no known reason, and Fe(CO)4 with H2, which changes spin, 20,000 times too fast. Its 20 activation energies are off by 7 kJ/mol (42%), which missed. In that order CCSD(T), which lacks that Ti case, is off by 6%, 16%, elevenfold, eightfold and 21%. Four more cases have no calculated rate. Nearly all the rates are of silanes and germanes, and none is of Mo, W, Ru, Rh or Ir, nor of an exchange between centres, a silylation, an addition to an oxo or a transfer of O."], "members": [{"member": "IrCl(CO)3 + CH3 → Ir(CO)3 + CH3Cl", "note": "Its own record has doubts.", "ωB97M-V": 36.2, "PW6B95-D3(BJ)": 28.3, "PBE0-D3(BJ)": 28.8, "r²SCAN-D4": 42.1}, {"member": "IrCl(CO)3 + H → Ir(CO)3 + HCl", "note": "Its own record has doubts.", "ωB97M-V": -40.1, "PW6B95-D3(BJ)": -45.6, "PBE0-D3(BJ)": -43.2, "r²SCAN-D4": -49.0}, {"member": "IrCl(CO)3 + SiCl3 → Ir(CO)3 + SiCl4", "note": "Its own record has doubts.", "ωB97M-V": -73.1, "PW6B95-D3(BJ)": -67.0, "PBE0-D3(BJ)": -66.7, "r²SCAN-D4": -66.0}, {"member": "IrCl(CO)3 + SiH3 → Ir(CO)3 + SiH3Cl", "note": "Its own record has doubts.", "ωB97M-V": -70.5, "PW6B95-D3(BJ)": -71.5, "PBE0-D3(BJ)": -67.3, "r²SCAN-D4": -66.3}], "agreement": {"margin": 4.0, "all methods": {"on_each_member's_sign": {"agree": 4, "disagree": 0}, "on_each_pair's_order": {"agree": 5, "disagree": 0, "too_close_to_tell": 1}}, "PW6B95-D3(BJ) against ωB97M-V": {"on_each_member's_sign": {"agree": 4, "disagree": 0}, "on_each_pair's_order": {"agree": 5, "disagree": 0, "too_close_to_tell": 1}, "mean_difference": -2.08, "mean_absolute_difference_as_percent_of_the_mean_size": 9.3, "mean_absolute_difference_in_changes_between_members_as_percent_of_their_mean_size": 13.0}, "PBE0-D3(BJ) against ωB97M-V": {"on_each_member's_sign": {"agree": 4, "disagree": 0}, "on_each_pair's_order": {"agree": 5, "disagree": 0, "too_close_to_tell": 1}, "mean_difference": -0.225, "mean_absolute_difference_as_percent_of_the_mean_size": 9.1, "mean_absolute_difference_in_changes_between_members_as_percent_of_their_mean_size": 13.3}, "r²SCAN-D4 against ωB97M-V": {"on_each_member's_sign": {"agree": 4, "disagree": 0}, "on_each_pair's_order": {"agree": 5, "disagree": 0, "too_close_to_tell": 1}, "mean_difference": 2.07, "mean_absolute_difference_as_percent_of_the_mean_size": 11.9, "mean_absolute_difference_in_changes_between_members_as_percent_of_their_mean_size": 13.9}}}, {"quantity": "the enthalpy of the fastest path's highest saddle over the free reactants at 298 K, in kJ/mol", "methods_and_checks": ["Single points in def2-TZVPD in PySCF, on ωB97X-D3(BJ) structures (or in a few cases ωB97X-V's) that the learned potential OrbMol-v2 proposed, with harmonic thermal terms. Each is one reaction of free molecules in the gas, which was listed by rule, and the pair may react faster in another way. Against measurements on small molecules, ωB97M-V missed three of our five marks. Its reaction enthalpies are off by 7 kJ/mol on average (8%) in 27 cases with no transition metal, which passed, and by 20 (24%) in 14 with one, which missed. Its 16 rates of abstraction are off threefold on average, which passed. Its 12 other rates are off twentyfold, and their changes between like cases by 106%, which missed. The worst are its only two of transition metals: Ti(NMe2)4 with NH3 is ten million times too slow, for no known reason, and Fe(CO)4 with H2, which changes spin, 20,000 times too fast. Its 20 activation energies are off by 7 kJ/mol (42%), which missed. In that order CCSD(T), which lacks that Ti case, is off by 6%, 16%, elevenfold, eightfold and 21%. Four more cases have no calculated rate. Nearly all the rates are of silanes and germanes, and none is of Mo, W, Ru, Rh or Ir, nor of an exchange between centres, a silylation, an addition to an oxo or a transfer of O."], "members": [{"member": "IrCl(CO)3 + CH3 → Ir(CO)3 + CH3Cl", "note": "Its own record has doubts.", "ωB97M-V": 81.7, "PW6B95-D3(BJ)": 60.2, "PBE0-D3(BJ)": 59.0, "r²SCAN-D4": 55.2}, {"member": "IrCl(CO)3 + H → Ir(CO)3 + HCl", "note": "Its own record has doubts.", "ωB97M-V": -26.8, "PW6B95-D3(BJ)": -33.7, "PBE0-D3(BJ)": -38.3, "r²SCAN-D4": -50.4}, {"member": "IrCl(CO)3 + SiCl3 → Ir(CO)3 + SiCl4", "note": "Its own record has doubts.", "ωB97M-V": -60.2, "PW6B95-D3(BJ)": -55.8, "PBE0-D3(BJ)": -58.5, "r²SCAN-D4": -56.6}, {"member": "IrCl(CO)3 + SiH3 → Ir(CO)3 + SiH3Cl", "note": "Its own record has doubts.", "ωB97M-V": -60.5, "PW6B95-D3(BJ)": -65.6, "PBE0-D3(BJ)": -68.1, "r²SCAN-D4": -68.5}], "agreement": {"margin": 4.0, "all methods": {"on_each_member's_sign": {"agree": 4, "disagree": 0}, "on_each_pair's_order": {"agree": 5, "disagree": 0, "too_close_to_tell": 1}}, "PW6B95-D3(BJ) against ωB97M-V": {"on_each_member's_sign": {"agree": 4, "disagree": 0}, "on_each_pair's_order": {"agree": 5, "disagree": 0, "too_close_to_tell": 1}, "mean_difference": -7.27, "mean_absolute_difference_as_percent_of_the_mean_size": 16.5, "mean_absolute_difference_in_changes_between_members_as_percent_of_their_mean_size": 17.3}, "PBE0-D3(BJ) against ωB97M-V": {"on_each_member's_sign": {"agree": 4, "disagree": 0}, "on_each_pair's_order": {"agree": 5, "disagree": 0, "too_close_to_tell": 1}, "mean_difference": -10.0, "mean_absolute_difference_as_percent_of_the_mean_size": 19.0, "mean_absolute_difference_in_changes_between_members_as_percent_of_their_mean_size": 16.8}, "r²SCAN-D4 against ωB97M-V": {"on_each_member's_sign": {"agree": 4, "disagree": 0}, "on_each_pair's_order": {"agree": 5, "disagree": 0, "too_close_to_tell": 1}, "mean_difference": -13.6, "mean_absolute_difference_as_percent_of_the_mean_size": 26.9, "mean_absolute_difference_in_changes_between_members_as_percent_of_their_mean_size": 23.0}}}]}